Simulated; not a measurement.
{"material": "Fm-3m KI(110) on F-43m InP(110)", "family": "junctions of semiconductors and insulators", "design": {"substrate": "InP", "film": "KI", "fit": 1}, "method": "One abrupt interface between two stoichiometric slabs in vacuum, at 0 K, with the film strained to the substrate. Indices are on the axes of each space group's standard setting. Each crystal was relaxed beforehand in r²SCAN+rVV10 in VASP. The learned potential PET-MAD ranked its faces and endings, and with D3 chose the arrangement, and but for magnetic metals and some other magnets set the film's thinning and inner displacements and each slab's far face, which DFT holds as they are. r²SCAN+rVV10 in our DFT code (PAW, 480 eV, dipole correction) relaxed up to 6 Å on each side of the interface, and the same atoms of each slab alone, for up to three pairs of endings. The values are those of the pair with the highest work of separation less the cost of its two cuts, which is the potential's less what the bare slabs gain in DFT. Band edges are those of the unstrained bulk crystals in HSE06, plus any spin–orbit shift from r²SCAN in VASP, lined up by the atoms' potentials in each slab's middle, and followed to the interface along any field there.", "check_against_measurements": {"summary": "The valence offsets were compared with published measurements on 103 pairs, whatever face was measured, and the conduction offsets on 40, many of them derived from measured gaps. They were 0.91 and 0.93 eV off (root mean square). Half of the valence offsets were within 0.38 eV, but 19 missed by over 1 eV, and the worst by 3.9 eV. Sorted afterwards, those with a face that is said to be made neutral by a partly filled plane, or with a warning of a field, did no better than predicting no change, and those with a gap of over 6 eV were about 1.2 eV off. The work and the dipole are unchecked. About a fifth of the library was added after this comparison: most of its magnets, ordered alloys and semimetals, every crystal of over 24 atoms, and those with Pr, Nd or a noble gas.", "properties": {"valence offset": {"bar": "missed, with a mean error in a change of 0.92 eV, against a bar of 0.35 and 1.76 for predicting no change", "least_change_taken_as_resolved": "0.95 eV"}, "conduction offset": {"bar": "missed, with a mean error in a change of 0.70 eV, against a bar of 0.35 and 1.42 for predicting no change", "least_change_taken_as_resolved": "0.95 eV"}}}, "known_limit": "Our DFT code often warns that a k-mesh, which is shifted off Γ, lacks the crystal's symmetry. For 107 bulk crystals with that warning, the HSE06 gaps were within 0.1 eV of VASP's. Its effect on the slabs is untested.", "warnings": ["Nothing tests how far the two crystals would react in time, or whether this interface could be grown. Other faces, endings or oxygen contents can give very different values."], "substrate": {"formula": "InP", "space_group": "F-43m", "lattice_lengths_A": [5.886, 5.886, 5.886], "face": "(110)", "cells_in_the_ending": 1, "outer_planes_before_relaxing": "InP, InP at 2.1 Å", "on_the_relaxed_bare_face": "each element's outermost atom lies at a depth of 0.0 Å for P and 0.7 Å for In", "hse06_gap_eV": 1.38, "r2scan_rvv10_gap_without_spin_orbit_coupling_eV": 1.06, "spin_orbit_coupling_included": true, "bare_ionisation_energy_eV": 5.61, "bare_electron_affinity_eV": 4.23}, "film": {"formula": "KI", "space_group": "Fm-3m", "lattice_lengths_A": [7.013, 7.013, 7.013], "face": "(110)", "cells_in_the_ending": 1, "outer_planes_before_relaxing": "KI, KI at 2.5 Å", "on_the_relaxed_bare_face": "each element's outermost atom lies at a depth of 0.0 Å for I and 0.1 Å for K", "note": "The lattice lengths are the unstrained crystal's, and the bare levels the strained film's.", "hse06_gap_eV": 4.71, "r2scan_rvv10_gap_without_spin_orbit_coupling_eV": 4.57, "spin_orbit_coupling_included": true, "bare_ionisation_energy_eV": 5.98, "bare_electron_affinity_eV": 1.27}, "fit": "2 cells of KI(110) on 3 of InP(110), with [001] along [1-1-2], in 73.5 Å² and 98 atoms; the film is strained by +2.8% and +2.8% in the plane and −2.0% along its normal", "values": {"valence_offset_eV": -1.87, "conduction_offset_eV": 1.46, "work_of_separation_J_per_m2": 0.33, "shortest_distance_across_A": 3.05, "interface_dipole_eV": -1.51, "alignment": "straddling (type I), with the lower conduction edge in InP and the higher valence edge in InP"}, "standard_errors": {}, "definitions": {"valence_offset_eV": "The film's valence edge less the substrate's.", "conduction_offset_eV": "The film's conduction edge less the substrate's.", "work_of_separation_J_per_m2": "The energy to part the interface into two relaxed slabs, with the film still strained.", "shortest_distance_across_A": "The shortest distance between an atom of the substrate and one of the film.", "interface_dipole_eV": "How far joining raises the film's levels against the substrate's, from where a common vacuum level puts them."}, "search": ["the learned potential PET-MAD, with D3's dispersion, relaxed 32 placings, and has a work of separation of 0.32 J/m² for this one", "InP ends, before relaxing and in one cell of its face, in InP, InP at 2.1 Å", "KI ends, before relaxing and in one cell of its face, in KI, KI at 2.5 Å"], "other_endings": [], "bonding": "shortest distance across 3.05 Å (K–P, the film's atom first); contacts within 1.17 times their covalent radii and 0.7 Å of both atoms' shortest: K–P 2.7 per nm² at 3.05–3.14 Å, I–In 2.7 per nm² at 3.12–3.17 Å", "structure": {"cell_A": [[4.162, 5.886, 0.0], [-8.324, 5.886, 0.0], [0.0, 0.0, 53.76]], "symbols": "In P In P In P In P In P In P In P In P In P In P In P In P In P In P In P In P In P In P In P In P In P In P In P In P In P In P In P In P In P In P In P In P In P K I K I K I K I K I K I K I K I K I K I K I K I K I K I K I K I", "substrate_atoms": 66, "positions_from_the_learned_potential_A": [[-4.16, 5.47, 7.17], [-2.08, 10.12, 6.51], [-2.08, 8.82, 8.73], [-4.16, 7.35, 8.83], [-4.16, 5.87, 10.92], [-2.08, 10.27, 10.86], [-2.08, 8.83, 12.97], [-4.16, 7.36, 12.97], [-4.16, 5.89, 15.05], [-2.08, 10.3, 15.05], [-2.08, 8.83, 17.13], [-4.16, 7.36, 17.13], [-4.16, 5.89, 19.21], [-2.08, 10.3, 19.21], [-2.08, 8.83, 21.29], [-4.16, 7.36, 21.29], [-4.17, 5.87, 23.38], [-2.09, 10.29, 23.37], [-2.15, 8.84, 25.48], [-4.17, 7.3, 25.51], [-4.16, 5.52, 27.34], [-2.15, 10.14, 27.65], [-4.16, 11.35, 7.17], [2.08, 4.23, 6.51], [-6.24, 8.82, 8.73], [0.0, 1.47, 8.83], [-4.16, 11.75, 10.92], [2.08, 4.38, 10.86], [2.08, 2.94, 12.97], [0.0, 1.47, 12.97], [0.0, 0.0, 15.05], [2.08, 4.41, 15.05], [2.08, 2.94, 17.13], [0.0, 1.47, 17.13], [0.0, 0.0, 19.21], [2.08, 4.41, 19.21], [2.08, 2.94, 21.29], [0.0, 1.47, 21.29], [-4.16, 11.77, 23.37], [2.09, 4.4, 23.38], [-6.21, 8.81, 25.48], [0.01, 1.49, 25.43], [-4.17, 11.61, 27.34], [2.08, 4.32, 27.6], [-0.0, 5.47, 7.17], [-2.08, 4.23, 6.51], [-2.08, 2.93, 8.73], [0.0, 7.35, 8.83], [0.0, 5.87, 10.92], [-2.08, 4.38, 10.86], [-2.08, 2.94, 12.97], [-0.0, 7.36, 12.97], [0.0, 5.89, 15.05], [-2.08, 4.41, 15.05], [-2.08, 2.94, 17.13], [-0.0, 7.36, 17.13], [0.0, 5.89, 19.21], [-2.08, 4.41, 19.21], [-2.08, 2.94, 21.29], [-0.0, 7.36, 21.29], [-0.0, 5.87, 23.34], [-2.08, 4.4, 23.39], [-2.07, 2.96, 25.52], [-0.03, 7.41, 25.4], [-0.03, 5.5, 26.99], [-2.03, 4.23, 27.74], [-6.51, 6.67, 47.14], [-4.43, 9.61, 47.25], [-2.35, 8.15, 44.9], [-4.43, 5.2, 44.86], [-6.51, 6.67, 42.42], [-4.43, 9.61, 42.42], [-2.35, 8.14, 39.99], [-4.43, 5.2, 39.99], [-6.51, 6.67, 37.56], [-4.43, 9.61, 37.56], [-2.35, 8.14, 35.13], [-4.43, 5.2, 35.13], [-6.55, 6.64, 32.8], [-4.44, 9.6, 32.89], [-2.11, 8.78, 30.5], [-4.18, 6.0, 30.45], [-2.35, 3.73, 47.14], [-0.27, 6.67, 47.25], [1.82, 5.2, 44.9], [-0.27, 2.26, 44.86], [-2.35, 3.72, 42.42], [-0.27, 6.67, 42.42], [1.81, 5.2, 39.99], [-0.27, 2.25, 39.99], [-2.35, 3.72, 37.56], [-0.27, 6.67, 37.56], [1.81, 5.2, 35.13], [-0.27, 2.25, 35.13], [-2.32, 3.72, 32.46], [-0.23, 6.71, 32.66], [1.51, 4.52, 30.61], [-0.28, 1.34, 30.03]], "relaxed_positions_A": [[-4.16, 5.47, 7.17], [-2.08, 10.12, 6.51], [-2.08, 8.82, 8.73], [-4.16, 7.35, 8.83], [-4.16, 5.87, 10.92], [-2.08, 10.27, 10.86], [-2.08, 8.83, 12.97], [-4.16, 7.36, 12.97], [-4.16, 5.89, 15.05], [-2.08, 10.3, 15.05], [-2.08, 8.83, 17.13], [-4.16, 7.36, 17.13], [-4.16, 5.89, 19.21], [-2.08, 10.3, 19.21], [-2.08, 8.83, 21.29], [-4.16, 7.36, 21.29], [-4.17, 5.88, 23.38], [-2.09, 10.29, 23.38], [-2.15, 8.85, 25.49], [-4.17, 7.31, 25.5], [-4.16, 5.52, 27.33], [-2.15, 10.14, 27.66], [-4.16, 11.35, 7.17], [2.08, 4.23, 6.51], [-6.24, 8.82, 8.73], [0.0, 1.47, 8.83], [-4.16, 11.75, 10.92], [2.08, 4.38, 10.86], [2.08, 2.94, 12.97], [0.0, 1.47, 12.97], [0.0, 0.0, 15.05], [2.08, 4.41, 15.05], [2.08, 2.94, 17.13], [0.0, 1.47, 17.13], [0.0, 0.0, 19.21], [2.08, 4.41, 19.21], [2.08, 2.94, 21.29], [0.0, 1.47, 21.29], [-4.17, 11.77, 23.36], [2.08, 4.4, 23.39], [-6.22, 8.82, 25.49], [0.0, 1.49, 25.43], [-4.18, 11.6, 27.33], [2.08, 4.3, 27.63], [-0.0, 5.47, 7.17], [-2.08, 4.23, 6.51], [-2.08, 2.93, 8.73], [0.0, 7.35, 8.83], [0.0, 5.87, 10.92], [-2.08, 4.38, 10.86], [-2.08, 2.94, 12.97], [0.0, 7.36, 12.97], [0.0, 5.89, 15.05], [-2.08, 4.41, 15.05], [-2.08, 2.94, 17.13], [0.0, 7.36, 17.13], [0.0, 5.89, 19.21], [-2.08, 4.41, 19.21], [-2.08, 2.94, 21.29], [0.0, 7.36, 21.29], [-0.0, 5.88, 23.34], [-2.09, 4.4, 23.39], [-2.07, 2.96, 25.53], [-0.02, 7.42, 25.4], [-0.03, 5.51, 27.01], [-2.04, 4.22, 27.76], [-6.5, 6.67, 47.16], [-4.42, 9.62, 47.27], [-2.33, 8.15, 44.92], [-4.42, 5.2, 44.87], [-6.5, 6.67, 42.43], [-4.42, 9.61, 42.43], [-2.34, 8.14, 40.01], [-4.42, 5.2, 40.01], [-6.5, 6.67, 37.58], [-4.42, 9.61, 37.58], [-2.34, 8.14, 35.15], [-4.42, 5.2, 35.15], [-6.55, 6.64, 32.8], [-4.42, 9.6, 32.9], [-2.09, 8.73, 30.47], [-4.18, 5.98, 30.47], [-2.34, 3.73, 47.16], [-0.26, 6.67, 47.27], [1.83, 5.21, 44.92], [-0.25, 2.26, 44.87], [-2.34, 3.73, 42.43], [-0.26, 6.67, 42.43], [1.82, 5.2, 40.01], [-0.26, 2.26, 40.01], [-2.34, 3.73, 37.58], [-0.26, 6.67, 37.58], [1.82, 5.2, 35.15], [-0.26, 2.26, 35.15], [-2.32, 3.72, 32.47], [-0.22, 6.7, 32.68], [1.52, 4.52, 30.62], [-0.28, 1.35, 30.03]], "largest_force_eV_per_A": 0.015}, "run_times": ["structure search with the learned potential PET-MAD and D3 (98 atoms): 163 s on 16 vCPUs (AMD EPYC).", "r²SCAN+rVV10 potentials and edges of a bulk crystal in our DFT code, 2 runs (2 atoms): 4 to 13 s each on 16 vCPUs (AMD EPYC, Intel Xeon).", "HSE06 band edges of a bulk crystal in our DFT code, 2 runs (2 atoms): 7 to 19 s each on 16 vCPUs (AMD EPYC, Intel Xeon).", "r²SCAN+rVV10 relaxation of a slab in our DFT code, 3 runs (32 to 98 atoms): 14 to 109 s each on 16 vCPUs (AMD EPYC).", "r²SCAN+rVV10 single point of a slab in our DFT code, 3 runs (32 to 98 atoms): 27 to 111 s each on 16 vCPUs (AMD EPYC, Intel Xeon)."]}